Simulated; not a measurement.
{"series": "Pairs of As on a site of N with a defect on a site of Ga in wurtzite GaN, at the charge +1", "what_changes": "the partner", "about": "These values are gathered from the members' own records, and the series may have further members that aren't given here. A pair of members is compared in the methods that have both. The methods disagree on it if two put it in opposite orders, each by more than any stated margin, and it's otherwise too close to tell if one is within that margin. Signs are counted likewise. A percentage is null where the mean size is within the margin. Agreement between methods doesn't show that they're right.", "quantities": [{"quantity": "the relaxation volume with the Fermi level tied to the conduction band's edge, in Å³", "methods_and_checks": ["Plane-wave PAW DFT, from supercells' stresses, with each method on its own lattice. Against measurements, and as a share of their mean size, HSE06 missed the volumes of 12 dopants in Si, Ge, GaAs and diamond by 20% on average, the pressure shifts of 16 levels in Si, Ge, GaAs and InP by 19%, and the traceless dipoles of 6 defects in Si and diamond by 26%, with every clear sign right. Most of those levels' shifts are largely the band's own. No other host was checked, and so no oxide or nitride."], "members": [{"member": "B on a site of Ga", "HSE06": 11.1, "DD-r²SCAN": 11.1, "r²SCAN": 10.9}, {"member": "Be on a site of Ga", "HSE06": 15.1, "DD-r²SCAN": 14.9, "r²SCAN": 14.2}, {"member": "Ca on a site of Ga", "HSE06": 32.3, "DD-r²SCAN": 31.7, "r²SCAN": 31.9}, {"member": "Cd on a site of Ga", "HSE06": 29.5, "DD-r²SCAN": 29.2, "r²SCAN": 29.6}, {"member": "Fe on a site of Ga", "HSE06": 22.0, "DD-r²SCAN": 21.8, "r²SCAN": 21.4}, {"member": "Mn on a site of Ga", "HSE06": 21.5, "DD-r²SCAN": 21.4, "r²SCAN": 21.1}, {"member": "Zn on a site of Ga", "HSE06": 22.8, "DD-r²SCAN": 22.4, "r²SCAN": 22.4}], "agreement": {"margin": 0.7, "all methods": {"on_each_member's_sign": {"agree": 7, "disagree": 0}, "on_each_pair's_order": {"agree": 19, "disagree": 0, "too_close_to_tell": 2}}, "DD-r²SCAN against HSE06": {"on_each_member's_sign": {"agree": 7, "disagree": 0}, "on_each_pair's_order": {"agree": 19, "disagree": 0, "too_close_to_tell": 2}, "mean_difference": -0.257, "mean_absolute_difference_as_percent_of_the_mean_size": 1.2, "mean_absolute_difference_in_changes_between_members_as_percent_of_their_mean_size": 2.7}, "r²SCAN against HSE06": {"on_each_member's_sign": {"agree": 7, "disagree": 0}, "on_each_pair's_order": {"agree": 20, "disagree": 0, "too_close_to_tell": 1}, "mean_difference": -0.4, "mean_absolute_difference_as_percent_of_the_mean_size": 1.9, "mean_absolute_difference_in_changes_between_members_as_percent_of_their_mean_size": 4.1}}}]}